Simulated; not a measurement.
{"formula": "Fr3Cd2Cl7", "space_group": "I4/mmm", "property": "band gap", "method": {"name": "HSE06, without phonons or spin–orbit coupling, but for the values that name the coupling", "program": "dft", "known_error": "In our tests on 31 oxides and halides of Zn, Cd, Ga, In, Ge, Sn or Sb, HSE06's gap was nearly always narrower than the measured one, by 0.55 eV on average."}, "notes": ["The change that spin–orbit coupling makes to the gap is from HSE06 made self-consistent with it.", "Coordinates of k are in the reciprocal axes of the conventional cell.", "The remaining notes are on the crystal's structure and ground state.", "Nearly all the compounds of Fr from which the hull is built are copies of like elements' compounds, so a missing competing phase is likelier than usual."], "values": {"band_gap_eV": 3.82, "gap_type": "indirect", "valence_top_at": "zone-boundary point k = (0.5, 0.5, 0.5)", "conduction_bottom_at": "Γ", "least_direct_gap_eV": 4.28, "least_direct_gap_at": "Γ", "band_gap_with_spin_orbit_eV": 3.81, "least_direct_gap_with_spin_orbit_eV": 4.11}, "structure": {"cell": {"a": 5.259, "c": 27.57}, "sites": [["Fr", "2a", 0, 0, 0], ["Fr", "4e", 0, 0, 0.1824], ["Cd", "4e", 0, 0, 0.404], ["Cl", "2b", 0, 0, 0.5], ["Cl", "4e", 0, 0, 0.3104], ["Cl", "8g", 0, 0.5, 0.0933]], "relaxed_in": "r²SCAN+rVV10", "starting_structure": "a guess, made by putting other elements into another crystal's structure, with its cell estimated from like compounds, by learned potentials and a fit to DFT's volumes"}, "ground_state": {"method": "r²SCAN+rVV10", "program": "dft", "energy_above_hull_meV_per_atom": 0, "band_gap_eV": 3.12, "band_gap_with_spin_orbit_eV": 3.12, "magnetic_order": "none"}, "run_times": {"this_property": ["HSE06 single point with band energies, 2 runs (12 atoms, 25 k-points): 14 s (bands at 1 k-point) and 22 s (bands at 4 k-points) on 32 vCPUs (Intel Xeon).", "HSE06+SOC single point with band energies (12 atoms, 25 k-points, bands at 1 k-point): 10 min on 32 vCPUs (Intel Xeon).", "Together these used 5.8 vCPU-hours."]}}